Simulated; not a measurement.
{"series": "Thermal ALD from Mo(C6H6)2 and Si3H8", "what_changes": "the film or its face", "about": "These values are gathered from the members' own records, and the series may have further members that aren't given here. A pair of members is compared in the methods that have both. The methods disagree on it if two put it in opposite orders, each by more than any stated margin, and it's otherwise too close to tell if one is within that margin. Signs are counted likewise. A percentage is null where the mean size is within the margin. Agreement between methods doesn't show that they're right.", "quantities": [{"quantity": "the lowest temperature at which one dose of the precursor by itself leaves a C atom a nm² in broken ligands, in K", "methods_and_checks": ["Our own mean-field simulations of thermal ALD on one face of the film, every 25 °C from 50 to 650 °C, with rate constants from plane-wave DFT: rev-vdW-DF2's structures and vibrations, and each functional's single points. Doses are 10 Pa of the precursor for 2 s and 100 Pa of each co-reactant for 10 s. optB88-vdW is close kin to rev-vdW-DF2, and RPBE has no dispersion, which can give a molecule a false barrier to landing. The model has only the film's own surface and buries free carbon only where a quantity says so, so it can miss the decomposition that ends a real window. It assumes that by-products never return, so that an uphill cycle can run, that a dose of Si or B limits itself, and that just one layer of a compound film can react in a cycle, and mixes freely. It also assumes that H and a co-reactant's own species don't crowd the precursor's, though in DFT's layers they do. Many windows rest on that, so a note gives rev-vdW-DF2's value with shared crowding where it differs. Each cycle has its own list of steps, whose choice can change a carbon-bearing precursor's growth hundreds of times, and decide whether there is any. A full layer can jam, since a step's products need their whole size in it, which can give a false lack of growth. Growth can be very sensitive to those sizes: making one residue 7% smaller cut one cycle's a hundredfold, and giving fragments that differ only in H their own sizes, in place of one, moved some onsets by over 200 K, in several functionals alike. Growth counts as the film's where it's near its composition, the precursor doesn't go on depositing with its residues, and no one foreign solid stays favoured, with over one atom a nm² of its foreign elements on the face, through all the doses (in unlimited growth, the precursor's) of the last cycle, or of most of the last ones where they swing. One usually is after some dose, so a real film may be impure. Growth doesn't count as self-limited where a longer dose of the precursor, or of a co-reactant with Al or Zn, was found to raise the deposit steeply, to several layers. All four functionals put every checked deposition from a halide, a carbonyl or RuO4 too far uphill, by about half of its enthalpy's mean size, so a lack of growth, or etching, may be false even where they agree. This model missed our pass mark against published processes (70% of each outcome right, and temperatures within 50 K, better than guessing their median and 75% in order). So did an earlier version, whose cases guided its changes. It ran at its own doses, on flat faces, and is fitted to no case, but wasn't built blind to any. Growth counted, self-limited or not, at any temperature that the paper tried, unless one foreign solid stayed favoured. The figures are rev-vdW-DF2's. Its new cases are too few for a pass. Of 6 processes that grew the metal, it grew it in 3, but all of those are just old cases with one more dose. In 6 that grew an oxide or a nitride, it grew no metal, but nothing else either. For 7 precursors, its temperatures of decomposition were a mean 219 K from the published ones (42% of the absolute temperature; +162 K with its sign), or 120 K (23%; +40 K) if their carbon can become graphite, against 85 K for guessing their median. Many of the published ones are only upper bounds, and one is disputed. On the old cases, which are no test of the changes, it grew the metal in 19 of the 24 that did (RPBE in 4, and rev-vdW-DF2 in 2 if every adsorbate crowds every other), and wrongly in 3 of the 11 that didn't. It was off by 78 K (16%; +58 K) in 18 lowest reported temperatures of growth, against 47 K for guessing, and by 267 K (50%; +255 K) in 8 of decomposition, or 126 K (24%; +37 K) with graphite, against 86 K. Temperatures outside 50 to 650 °C count as those ends, and without graphite 9 of the 15 precursors didn't decompose below 650 °C. Most of the processes that grew the metal burn the ligands of Ru, Rh or Ir, and none confirms the model's growth from a chloride, or of a silicide or an aluminide. The model also missed our pass mark on published processes for Co, Cu, Ni, Pt, W and four nitrides, with no silicide or aluminide among them. They were listed beforehand, but the model was then changed after runs on closely related cycles, and a few weren't calculated. In rev-vdW-DF2 it grew the metal in 13 of 15 that did (7 if every adsorbate crowds every other, and 4 in RPBE), though two of those were only a Cu precursor's own decomposition. The count stayed at 13 until more of nitrogen's steps were added, which made it 14, but that came after these results had been seen, so the gain is no test. It grew the metal in just 2 of 12 more that had been set aside as poorer tests. It grew a conducting nitride in 2 of 10 that did, and only from 450 °C. Of 28 that gave an oxide, another nitride or nothing, it wrongly grew the conductor in 11 (4 with that crowding), and nothing in 14. With O₂ or O₃ as the only co-reactant, all 12 processes of Co, Cu, Ni and W really gave oxides, but it gave the metal in 7. It was off by a mean 122 K (23% of the absolute temperature; +89 K with its sign) in 11 lowest reported temperatures of growth, most of all on the nitrides, against 79 K for guessing their median. In 11 temperatures of decomposition, many only bounds and none on Cu or Ni, it was off by 264 K (51%; +264 K), or 135 K (26%; +84 K) with graphite, against 66 K. Those figures count as 650 °C the 2 that didn't grow below that, and the 7 that didn't decompose (1 with graphite)."], "members": [{"member": "Mo₃Si(110)", "note": "None up to 923 K in RPBE. Perhaps lower in rev-vdW-DF2, r²SCAN+rVV10 and optB88-vdW. The precursor's carbon has no sink in the model's main runs, so any that stays shuts the face, and limits the growth by assumption. A lack of deposition by the precursor alone, or a window's upper end, is therefore no sign that it's stable. In the other limit, if its carbon can also become graphite with no barrier, which may be too easy, the precursor alone first goes on depositing at 300 °C in rev-vdW-DF2. Only bare C atoms and chains become graphite, so any other fragments can jam the face, and delay that by over 100 K.", "rev-vdW-DF2": 323.0, "r²SCAN+rVV10": 323.0, "optB88-vdW": 323.0}, {"member": "Mo₅Si₃(110)", "note": "None up to 923 K in RPBE. Perhaps lower in rev-vdW-DF2, r²SCAN+rVV10 and optB88-vdW. The precursor's carbon has no sink in the model's main runs, so any that stays shuts the face, and limits the growth by assumption. A lack of deposition by the precursor alone, or a window's upper end, is therefore no sign that it's stable. In the other limit, if its carbon can also become graphite with no barrier, which may be too easy, the precursor alone first goes on depositing at 500 °C in rev-vdW-DF2. Only bare C atoms and chains become graphite, so any other fragments can jam the face, and delay that by over 100 K.", "rev-vdW-DF2": 323.0, "r²SCAN+rVV10": 323.0, "optB88-vdW": 323.0}, {"member": "hexagonal MoSi₂(10-11)", "note": "None up to 923 K in RPBE. The precursor's carbon has no sink in the model's main runs, so any that stays shuts the face, and limits the growth by assumption. A lack of deposition by the precursor alone, or a window's upper end, is therefore no sign that it's stable. In the other limit, if its carbon can also become graphite with no barrier, which may be too easy, the precursor alone first goes on depositing at 525 °C in rev-vdW-DF2. Only bare C atoms and chains become graphite, so any other fragments can jam the face, and delay that by over 100 K.", "rev-vdW-DF2": 373.0, "r²SCAN+rVV10": 423.0, "optB88-vdW": 598.0}, {"member": "tetragonal MoSi₂(110)", "note": "None up to 923 K in RPBE. Perhaps lower in rev-vdW-DF2, r²SCAN+rVV10 and optB88-vdW. The precursor's carbon has no sink in the model's main runs, so any that stays shuts the face, and limits the growth by assumption. A lack of deposition by the precursor alone, or a window's upper end, is therefore no sign that it's stable. In the other limit, if its carbon can also become graphite with no barrier, which may be too easy, the precursor alone first goes on depositing at 475 °C in rev-vdW-DF2. Only bare C atoms and chains become graphite, so any other fragments can jam the face, and delay that by over 100 K.", "rev-vdW-DF2": 323.0, "r²SCAN+rVV10": 323.0, "optB88-vdW": 323.0}, {"member": "tetragonal MoSi₂(112)", "note": "None up to 923 K in RPBE. Perhaps lower in rev-vdW-DF2, r²SCAN+rVV10 and optB88-vdW. Any metal from the precursor by itself grows at this compound face's rates, though it would soon cover the face, so such growth may be false. The precursor's carbon has no sink in the model's main runs, so any that stays shuts the face, and limits the growth by assumption. A lack of deposition by the precursor alone, or a window's upper end, is therefore no sign that it's stable. In the other limit, if its carbon can also become graphite with no barrier, which may be too easy, the precursor alone still stops up to 650 °C in rev-vdW-DF2. Other residues, or fragments that don't reach bare C, can still shut the face, so that is no sign of stability either.", "rev-vdW-DF2": 323.0, "r²SCAN+rVV10": 323.0, "optB88-vdW": 323.0}], "agreement": {"margin": 25.0, "all methods": {"on_each_member's_sign": {"agree": 5, "disagree": 0}, "on_each_pair's_order": {"agree": 4, "disagree": 0, "too_close_to_tell": 6}}, "r²SCAN+rVV10 against rev-vdW-DF2": {"on_each_member's_sign": {"agree": 5, "disagree": 0}, "on_each_pair's_order": {"agree": 4, "disagree": 0, "too_close_to_tell": 6}, "mean_difference": 10.0, "mean_absolute_difference_as_percent_of_the_mean_size": 3.0, "mean_absolute_difference_in_changes_between_members_as_percent_of_their_mean_size": null}, "optB88-vdW against rev-vdW-DF2": {"on_each_member's_sign": {"agree": 5, "disagree": 0}, "on_each_pair's_order": {"agree": 4, "disagree": 0, "too_close_to_tell": 6}, "mean_difference": 45.0, "mean_absolute_difference_as_percent_of_the_mean_size": 13.5, "mean_absolute_difference_in_changes_between_members_as_percent_of_their_mean_size": null}}}, {"quantity": "the lowest temperature at which the precursor by itself goes on depositing if its carbon can also become graphite with no barrier, in K", "methods_and_checks": ["Our own mean-field simulations of thermal ALD on one face of the film, every 25 °C from 50 to 650 °C, with rate constants from plane-wave DFT: rev-vdW-DF2's structures and vibrations, and each functional's single points. Doses are 10 Pa of the precursor for 2 s and 100 Pa of each co-reactant for 10 s. optB88-vdW is close kin to rev-vdW-DF2, and RPBE has no dispersion, which can give a molecule a false barrier to landing. The model has only the film's own surface and buries free carbon only where a quantity says so, so it can miss the decomposition that ends a real window. It assumes that by-products never return, so that an uphill cycle can run, that a dose of Si or B limits itself, and that just one layer of a compound film can react in a cycle, and mixes freely. It also assumes that H and a co-reactant's own species don't crowd the precursor's, though in DFT's layers they do. Many windows rest on that, so a note gives rev-vdW-DF2's value with shared crowding where it differs. Each cycle has its own list of steps, whose choice can change a carbon-bearing precursor's growth hundreds of times, and decide whether there is any. A full layer can jam, since a step's products need their whole size in it, which can give a false lack of growth. Growth can be very sensitive to those sizes: making one residue 7% smaller cut one cycle's a hundredfold, and giving fragments that differ only in H their own sizes, in place of one, moved some onsets by over 200 K, in several functionals alike. Growth counts as the film's where it's near its composition, the precursor doesn't go on depositing with its residues, and no one foreign solid stays favoured, with over one atom a nm² of its foreign elements on the face, through all the doses (in unlimited growth, the precursor's) of the last cycle, or of most of the last ones where they swing. One usually is after some dose, so a real film may be impure. Growth doesn't count as self-limited where a longer dose of the precursor, or of a co-reactant with Al or Zn, was found to raise the deposit steeply, to several layers. All four functionals put every checked deposition from a halide, a carbonyl or RuO4 too far uphill, by about half of its enthalpy's mean size, so a lack of growth, or etching, may be false even where they agree. This model missed our pass mark against published processes (70% of each outcome right, and temperatures within 50 K, better than guessing their median and 75% in order). So did an earlier version, whose cases guided its changes. It ran at its own doses, on flat faces, and is fitted to no case, but wasn't built blind to any. Growth counted, self-limited or not, at any temperature that the paper tried, unless one foreign solid stayed favoured. The figures are rev-vdW-DF2's. Its new cases are too few for a pass. Of 6 processes that grew the metal, it grew it in 3, but all of those are just old cases with one more dose. In 6 that grew an oxide or a nitride, it grew no metal, but nothing else either. For 7 precursors, its temperatures of decomposition were a mean 219 K from the published ones (42% of the absolute temperature; +162 K with its sign), or 120 K (23%; +40 K) if their carbon can become graphite, against 85 K for guessing their median. Many of the published ones are only upper bounds, and one is disputed. On the old cases, which are no test of the changes, it grew the metal in 19 of the 24 that did (RPBE in 4, and rev-vdW-DF2 in 2 if every adsorbate crowds every other), and wrongly in 3 of the 11 that didn't. It was off by 78 K (16%; +58 K) in 18 lowest reported temperatures of growth, against 47 K for guessing, and by 267 K (50%; +255 K) in 8 of decomposition, or 126 K (24%; +37 K) with graphite, against 86 K. Temperatures outside 50 to 650 °C count as those ends, and without graphite 9 of the 15 precursors didn't decompose below 650 °C. Most of the processes that grew the metal burn the ligands of Ru, Rh or Ir, and none confirms the model's growth from a chloride, or of a silicide or an aluminide. The model also missed our pass mark on published processes for Co, Cu, Ni, Pt, W and four nitrides, with no silicide or aluminide among them. They were listed beforehand, but the model was then changed after runs on closely related cycles, and a few weren't calculated. In rev-vdW-DF2 it grew the metal in 13 of 15 that did (7 if every adsorbate crowds every other, and 4 in RPBE), though two of those were only a Cu precursor's own decomposition. The count stayed at 13 until more of nitrogen's steps were added, which made it 14, but that came after these results had been seen, so the gain is no test. It grew the metal in just 2 of 12 more that had been set aside as poorer tests. It grew a conducting nitride in 2 of 10 that did, and only from 450 °C. Of 28 that gave an oxide, another nitride or nothing, it wrongly grew the conductor in 11 (4 with that crowding), and nothing in 14. With O₂ or O₃ as the only co-reactant, all 12 processes of Co, Cu, Ni and W really gave oxides, but it gave the metal in 7. It was off by a mean 122 K (23% of the absolute temperature; +89 K with its sign) in 11 lowest reported temperatures of growth, most of all on the nitrides, against 79 K for guessing their median. In 11 temperatures of decomposition, many only bounds and none on Cu or Ni, it was off by 264 K (51%; +264 K), or 135 K (26%; +84 K) with graphite, against 66 K. Those figures count as 650 °C the 2 that didn't grow below that, and the 7 that didn't decompose (1 with graphite)."], "members": [{"member": "Mo₃Si(110)", "note": "No temperature can be given in RPBE. The precursor's carbon has no sink in the model's main runs, so any that stays shuts the face, and limits the growth by assumption. A lack of deposition by the precursor alone, or a window's upper end, is therefore no sign that it's stable. In the other limit, if its carbon can also become graphite with no barrier, which may be too easy, the precursor alone first goes on depositing at 300 °C in rev-vdW-DF2. Only bare C atoms and chains become graphite, so any other fragments can jam the face, and delay that by over 100 K.", "rev-vdW-DF2": 573.0, "r²SCAN+rVV10": 598.0, "optB88-vdW": 598.0}, {"member": "Mo₅Si₃(110)", "note": "No temperature can be given in RPBE. The precursor's carbon has no sink in the model's main runs, so any that stays shuts the face, and limits the growth by assumption. A lack of deposition by the precursor alone, or a window's upper end, is therefore no sign that it's stable. In the other limit, if its carbon can also become graphite with no barrier, which may be too easy, the precursor alone first goes on depositing at 500 °C in rev-vdW-DF2. Only bare C atoms and chains become graphite, so any other fragments can jam the face, and delay that by over 100 K.", "rev-vdW-DF2": 773.0, "r²SCAN+rVV10": 823.0, "optB88-vdW": 773.0}, {"member": "hexagonal MoSi₂(10-11)", "note": "No temperature can be given in RPBE. The precursor's carbon has no sink in the model's main runs, so any that stays shuts the face, and limits the growth by assumption. A lack of deposition by the precursor alone, or a window's upper end, is therefore no sign that it's stable. In the other limit, if its carbon can also become graphite with no barrier, which may be too easy, the precursor alone first goes on depositing at 525 °C in rev-vdW-DF2. Only bare C atoms and chains become graphite, so any other fragments can jam the face, and delay that by over 100 K.", "rev-vdW-DF2": 798.0, "r²SCAN+rVV10": 848.0, "optB88-vdW": 823.0}, {"member": "tetragonal MoSi₂(110)", "note": "No temperature can be given in RPBE. With shared crowding, 723 K. The precursor's carbon has no sink in the model's main runs, so any that stays shuts the face, and limits the growth by assumption. A lack of deposition by the precursor alone, or a window's upper end, is therefore no sign that it's stable. In the other limit, if its carbon can also become graphite with no barrier, which may be too easy, the precursor alone first goes on depositing at 475 °C in rev-vdW-DF2. Only bare C atoms and chains become graphite, so any other fragments can jam the face, and delay that by over 100 K.", "rev-vdW-DF2": 748.0, "r²SCAN+rVV10": 823.0, "optB88-vdW": 748.0}, {"member": "tetragonal MoSi₂(112)", "note": "No temperature can be given in rev-vdW-DF2, r²SCAN+rVV10 and RPBE. With shared crowding, 923 K. Any metal from the precursor by itself grows at this compound face's rates, though it would soon cover the face, so such growth may be false. The precursor's carbon has no sink in the model's main runs, so any that stays shuts the face, and limits the growth by assumption. A lack of deposition by the precursor alone, or a window's upper end, is therefore no sign that it's stable. In the other limit, if its carbon can also become graphite with no barrier, which may be too easy, the precursor alone still stops up to 650 °C in rev-vdW-DF2. Other residues, or fragments that don't reach bare C, can still shut the face, so that is no sign of stability either.", "optB88-vdW": 923.0}], "agreement": {"margin": 25.0, "all methods": {"on_each_member's_sign": {"agree": 4, "disagree": 0}, "on_each_pair's_order": {"agree": 3, "disagree": 0, "too_close_to_tell": 3}}, "rev-vdW-DF2 against optB88-vdW": {"on_each_member's_sign": {"agree": 4, "disagree": 0}, "on_each_pair's_order": {"agree": 4, "disagree": 0, "too_close_to_tell": 2}, "mean_difference": -12.5, "mean_absolute_difference_as_percent_of_the_mean_size": 1.7, "mean_absolute_difference_in_changes_between_members_as_percent_of_their_mean_size": 14.3}, "r²SCAN+rVV10 against optB88-vdW": {"on_each_member's_sign": {"agree": 4, "disagree": 0}, "on_each_pair's_order": {"agree": 3, "disagree": 0, "too_close_to_tell": 3}, "mean_difference": 37.5, "mean_absolute_difference_as_percent_of_the_mean_size": 5.1, "mean_absolute_difference_in_changes_between_members_as_percent_of_their_mean_size": 35.7}}}, {"quantity": "the width of the film's window of self-limited growth up to 400 °C, in K (25 for each temperature in it)", "methods_and_checks": ["Our own mean-field simulations of thermal ALD on one face of the film, every 25 °C from 50 to 650 °C, with rate constants from plane-wave DFT: rev-vdW-DF2's structures and vibrations, and each functional's single points. Doses are 10 Pa of the precursor for 2 s and 100 Pa of each co-reactant for 10 s. optB88-vdW is close kin to rev-vdW-DF2, and RPBE has no dispersion, which can give a molecule a false barrier to landing. The model has only the film's own surface and buries free carbon only where a quantity says so, so it can miss the decomposition that ends a real window. It assumes that by-products never return, so that an uphill cycle can run, that a dose of Si or B limits itself, and that just one layer of a compound film can react in a cycle, and mixes freely. It also assumes that H and a co-reactant's own species don't crowd the precursor's, though in DFT's layers they do. Many windows rest on that, so a note gives rev-vdW-DF2's value with shared crowding where it differs. Each cycle has its own list of steps, whose choice can change a carbon-bearing precursor's growth hundreds of times, and decide whether there is any. A full layer can jam, since a step's products need their whole size in it, which can give a false lack of growth. Growth can be very sensitive to those sizes: making one residue 7% smaller cut one cycle's a hundredfold, and giving fragments that differ only in H their own sizes, in place of one, moved some onsets by over 200 K, in several functionals alike. Growth counts as the film's where it's near its composition, the precursor doesn't go on depositing with its residues, and no one foreign solid stays favoured, with over one atom a nm² of its foreign elements on the face, through all the doses (in unlimited growth, the precursor's) of the last cycle, or of most of the last ones where they swing. One usually is after some dose, so a real film may be impure. Growth doesn't count as self-limited where a longer dose of the precursor, or of a co-reactant with Al or Zn, was found to raise the deposit steeply, to several layers. All four functionals put every checked deposition from a halide, a carbonyl or RuO4 too far uphill, by about half of its enthalpy's mean size, so a lack of growth, or etching, may be false even where they agree. This model missed our pass mark against published processes (70% of each outcome right, and temperatures within 50 K, better than guessing their median and 75% in order). So did an earlier version, whose cases guided its changes. It ran at its own doses, on flat faces, and is fitted to no case, but wasn't built blind to any. Growth counted, self-limited or not, at any temperature that the paper tried, unless one foreign solid stayed favoured. The figures are rev-vdW-DF2's. Its new cases are too few for a pass. Of 6 processes that grew the metal, it grew it in 3, but all of those are just old cases with one more dose. In 6 that grew an oxide or a nitride, it grew no metal, but nothing else either. For 7 precursors, its temperatures of decomposition were a mean 219 K from the published ones (42% of the absolute temperature; +162 K with its sign), or 120 K (23%; +40 K) if their carbon can become graphite, against 85 K for guessing their median. Many of the published ones are only upper bounds, and one is disputed. On the old cases, which are no test of the changes, it grew the metal in 19 of the 24 that did (RPBE in 4, and rev-vdW-DF2 in 2 if every adsorbate crowds every other), and wrongly in 3 of the 11 that didn't. It was off by 78 K (16%; +58 K) in 18 lowest reported temperatures of growth, against 47 K for guessing, and by 267 K (50%; +255 K) in 8 of decomposition, or 126 K (24%; +37 K) with graphite, against 86 K. Temperatures outside 50 to 650 °C count as those ends, and without graphite 9 of the 15 precursors didn't decompose below 650 °C. Most of the processes that grew the metal burn the ligands of Ru, Rh or Ir, and none confirms the model's growth from a chloride, or of a silicide or an aluminide. The model also missed our pass mark on published processes for Co, Cu, Ni, Pt, W and four nitrides, with no silicide or aluminide among them. They were listed beforehand, but the model was then changed after runs on closely related cycles, and a few weren't calculated. In rev-vdW-DF2 it grew the metal in 13 of 15 that did (7 if every adsorbate crowds every other, and 4 in RPBE), though two of those were only a Cu precursor's own decomposition. The count stayed at 13 until more of nitrogen's steps were added, which made it 14, but that came after these results had been seen, so the gain is no test. It grew the metal in just 2 of 12 more that had been set aside as poorer tests. It grew a conducting nitride in 2 of 10 that did, and only from 450 °C. Of 28 that gave an oxide, another nitride or nothing, it wrongly grew the conductor in 11 (4 with that crowding), and nothing in 14. With O₂ or O₃ as the only co-reactant, all 12 processes of Co, Cu, Ni and W really gave oxides, but it gave the metal in 7. It was off by a mean 122 K (23% of the absolute temperature; +89 K with its sign) in 11 lowest reported temperatures of growth, most of all on the nitrides, against 79 K for guessing their median. In 11 temperatures of decomposition, many only bounds and none on Cu or Ni, it was off by 264 K (51%; +264 K), or 135 K (26%; +84 K) with graphite, against 66 K. Those figures count as 650 °C the 2 that didn't grow below that, and the 7 that didn't decompose (1 with graphite)."], "members": [{"member": "Mo₃Si(110)", "note": "The precursor's carbon has no sink in the model's main runs, so any that stays shuts the face, and limits the growth by assumption. A lack of deposition by the precursor alone, or a window's upper end, is therefore no sign that it's stable. In the other limit, if its carbon can also become graphite with no barrier, which may be too easy, the precursor alone first goes on depositing at 300 °C in rev-vdW-DF2. Only bare C atoms and chains become graphite, so any other fragments can jam the face, and delay that by over 100 K. ", "rev-vdW-DF2": 0.0, "r²SCAN+rVV10": 0.0, "optB88-vdW": 0.0, "RPBE": 0.0}, {"member": "Mo₅Si₃(110)", "note": "The precursor's carbon has no sink in the model's main runs, so any that stays shuts the face, and limits the growth by assumption. A lack of deposition by the precursor alone, or a window's upper end, is therefore no sign that it's stable. In the other limit, if its carbon can also become graphite with no barrier, which may be too easy, the precursor alone first goes on depositing at 500 °C in rev-vdW-DF2. Only bare C atoms and chains become graphite, so any other fragments can jam the face, and delay that by over 100 K. ", "rev-vdW-DF2": 0.0, "r²SCAN+rVV10": 0.0, "optB88-vdW": 0.0, "RPBE": 0.0}, {"member": "hexagonal MoSi₂(10-11)", "note": "The precursor's carbon has no sink in the model's main runs, so any that stays shuts the face, and limits the growth by assumption. A lack of deposition by the precursor alone, or a window's upper end, is therefore no sign that it's stable. In the other limit, if its carbon can also become graphite with no barrier, which may be too easy, the precursor alone first goes on depositing at 525 °C in rev-vdW-DF2. Only bare C atoms and chains become graphite, so any other fragments can jam the face, and delay that by over 100 K. ", "rev-vdW-DF2": 0.0, "r²SCAN+rVV10": 0.0, "optB88-vdW": 0.0, "RPBE": 0.0}, {"member": "tetragonal MoSi₂(110)", "note": "The precursor's carbon has no sink in the model's main runs, so any that stays shuts the face, and limits the growth by assumption. A lack of deposition by the precursor alone, or a window's upper end, is therefore no sign that it's stable. In the other limit, if its carbon can also become graphite with no barrier, which may be too easy, the precursor alone first goes on depositing at 475 °C in rev-vdW-DF2. Only bare C atoms and chains become graphite, so any other fragments can jam the face, and delay that by over 100 K.", "rev-vdW-DF2": 0.0, "r²SCAN+rVV10": 0.0, "optB88-vdW": 0.0, "RPBE": 0.0}, {"member": "tetragonal MoSi₂(112)", "note": "With shared crowding, 0 K. At 400 °C rev-vdW-DF2 favours solid C after Mo(C6H6)2, by 0.57 eV an atom. The model keeps such atoms on top, for another dose to remove, so a real film may be less pure, or that solid. Any metal from the precursor by itself grows at this compound face's rates, though it would soon cover the face, so such growth may be false. The precursor's carbon has no sink in the model's main runs, so any that stays shuts the face, and limits the growth by assumption. A lack of deposition by the precursor alone, or a window's upper end, is therefore no sign that it's stable. In the other limit, if its carbon can also become graphite with no barrier, which may be too easy, the precursor alone still stops up to 650 °C in rev-vdW-DF2. Other residues, or fragments that don't reach bare C, can still shut the face, so that is no sign of stability either. Near or below the simulated amounts of Si*, DFT's layers rebuild the face or react, so their saturation is unsure, and a real face may go on reacting.", "rev-vdW-DF2": 50.0, "r²SCAN+rVV10": 0.0, "optB88-vdW": 25.0, "RPBE": 0.0}], "agreement": {"margin": 25.0, "all methods but RPBE": {"on_each_member's_sign": {"agree": 0, "disagree": 0, "too_close_to_tell": 5}, "on_each_pair's_order": {"agree": 0, "disagree": 0, "too_close_to_tell": 10}}, "all methods": {"on_each_member's_sign": {"agree": 0, "disagree": 0, "too_close_to_tell": 5}, "on_each_pair's_order": {"agree": 0, "disagree": 0, "too_close_to_tell": 10}}, "r²SCAN+rVV10 against rev-vdW-DF2": {"on_each_member's_sign": {"agree": 0, "disagree": 0, "too_close_to_tell": 5}, "on_each_pair's_order": {"agree": 0, "disagree": 0, "too_close_to_tell": 10}, "mean_difference": -10.0, "mean_absolute_difference_as_percent_of_the_mean_size": null, "mean_absolute_difference_in_changes_between_members_as_percent_of_their_mean_size": null}, "optB88-vdW against rev-vdW-DF2": {"on_each_member's_sign": {"agree": 0, "disagree": 0, "too_close_to_tell": 5}, "on_each_pair's_order": {"agree": 0, "disagree": 0, "too_close_to_tell": 10}, "mean_difference": -5.0, "mean_absolute_difference_as_percent_of_the_mean_size": null, "mean_absolute_difference_in_changes_between_members_as_percent_of_their_mean_size": null}, "RPBE against rev-vdW-DF2": {"on_each_member's_sign": {"agree": 0, "disagree": 0, "too_close_to_tell": 5}, "on_each_pair's_order": {"agree": 0, "disagree": 0, "too_close_to_tell": 10}, "mean_difference": -10.0, "mean_absolute_difference_as_percent_of_the_mean_size": null, "mean_absolute_difference_in_changes_between_members_as_percent_of_their_mean_size": null}}}]}